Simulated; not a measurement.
{"formula": "RbVOF4", "space_group": "P2_1/c", "property": "band gap", "method": {"name": "HSE06, without phonons or spin–orbit coupling, but for the values that name the coupling", "program": "dft"}, "notes": ["Coordinates of k are in the reciprocal axes of the conventional cell."], "structure": {"cell": {"a": 5.761, "b": 13.725, "c": 5.529, "beta": 94.6}, "sites": [["Rb", "4e", 0.2357, 0.1186, 0.0006], ["V", "4e", 0.2881, 0.6446, 0.9971], ["O", "4e", 0.216, 0.5795, 0.2131], ["F", "4e", 0.0282, 0.7136, 0.9162], ["F", "4e", 0.217, 0.5678, 0.7371], ["F", "4e", 0.4048, 0.7472, 0.6667], ["F", "4e", 0.4107, 0.1123, 0.5206]], "relaxed_in": "r²SCAN", "starting_structure": "a guess, made by putting other elements into another crystal's structure, and relaxing or resizing it with learned potentials"}, "values": {"band_gap_eV": 5.44, "gap_type": "direct", "valence_top_at": "zone-boundary point k = (0.5, 0, 0)", "conduction_bottom_at": "zone-boundary point k = (0.5, 0, 0)", "least_direct_gap_eV": 5.44, "band_gap_with_spin_orbit_eV": 5.44}, "ground_state": {"method": "r²SCAN", "program": "dft", "energy_above_hull_meV_per_atom": 0, "band_gap_eV": 3.82, "magnetic_order": "none"}, "notes_on_the_results": {"notes": ["The conduction bands are as low at a point near k = (0.32, 0, −0.18), to within 0.01 eV.", "Spin–orbit coupling doesn't change the gap in r²SCAN on this structure, and so is taken not to change HSE06's."], "on_the_method": {"known_error": "In our tests on 35 oxides of early transition metals to which it gave over 4 eV, HSE06's gap was always wider than the measured one, mostly an edge of absorption, by 1.0 eV on average."}}, "run_times": {"this_property": ["HSE06 single point with band energies (28 atoms, 16 k-points, bands at 7 k-points): 47 s on 16 vCPUs (Intel Xeon).", "r²SCAN+SOC single point with band energies (28 atoms, 24 k-points, with a search for the band edges over many further k-points): 42 s on 16 vCPUs (Intel Xeon).", "Together these used 24 vCPU-minutes.", "Of these, the runs added for a study of the band edges with spin–orbit coupling (methods run: r²SCAN+SOC) used 11 vCPU-minutes.", "A calculation may also rest on runs that weren't added for it."]}}